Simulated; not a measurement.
{"formula": "MoO(AsF6)F3", "space_group": "P2_1/c", "property": "band gap", "method": {"name": "HSE06, without phonons or spin–orbit coupling, but for the values that name the coupling", "program": "dft"}, "notes": ["Coordinates of k are in the reciprocal axes of the conventional cell."], "structure": {"cell": {"a": 7.089, "b": 9.907, "c": 11.312, "beta": 126.25}, "sites": [["Mo", "4e", 0.0223, 0.1849, 0.1647], ["As", "4e", 0.3931, 0.0102, 0.6897], ["O", "4e", 0.2434, 0.746, 0.4196], ["F", "4e", 0.0133, 0.5134, 0.2979], ["F", "4e", 0.0325, 0.142, 0.0118], ["F", "4e", 0.173, 0.2507, 0.3496], ["F", "4e", 0.1683, 0.1391, 0.6498], ["F", "4e", 0.1918, 0.6111, 0.1505], ["F", "4e", 0.2826, 0.0179, 0.5089], ["F", "4e", 0.4039, 0.115, 0.2793], ["F", "4e", 0.4182, 0.6385, 0.7718], ["F", "4e", 0.4917, 0.0088, 0.8691]], "relaxed_in": "r²SCAN+rVV10", "starting_structure": "a guess, made by putting other elements into another crystal's structure, and relaxing or resizing it with learned potentials"}, "values": {"band_gap_eV": 5.58, "gap_type": "direct", "valence_top_at": "zone-boundary point k = (0.5, 0, 0)", "conduction_bottom_at": "zone-boundary point k = (0.5, 0, 0)", "least_direct_gap_eV": 5.58, "band_gap_with_spin_orbit_eV": 5.58}, "ground_state": {"method": "r²SCAN+rVV10", "program": "dft", "energy_above_hull_meV_per_atom": 0, "band_gap_eV": 3.98, "magnetic_order": "none"}, "notes_on_the_results": {"notes": ["Spin–orbit coupling doesn't change the gap in r²SCAN on this structure, and so is taken not to change HSE06's."], "on_the_method": {"known_error": "In our tests on 35 oxides of early transition metals to which it gave over 4 eV, HSE06's gap was always wider than the measured one, mostly an edge of absorption, by 1.0 eV on average."}}, "run_times": {"this_property": ["HSE06 single point with band energies (48 atoms, 12 k-points, bands at 6 k-points): 51 s on 16 vCPUs (AMD EPYC).", "r²SCAN single point, 2 runs (48 atoms): 10 s (16 k-points) and 29 s (72 k-points) on 16 vCPUs (AMD EPYC).", "r²SCAN single point with band energies, 2 runs (48 atoms, 16 k-points): 26 s (bands at 22 k-points) and 35 s (bands at 69 k-points) on 16 vCPUs (AMD EPYC).", "r²SCAN+SOC single point with band energies (48 atoms, 16 k-points, with a search for the band edges over many further k-points): 44 s on 16 vCPUs (AMD EPYC).", "Together these used 52 vCPU-minutes.", "Of these, the runs added for a study of the band edges with spin–orbit coupling (methods run: r²SCAN, r²SCAN+SOC) used 38 vCPU-minutes.", "A calculation may also rest on runs that weren't added for it."]}}